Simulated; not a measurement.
{"formula": "Na3LuAt6", "space_group": "C2", "property": "orbital make-up of the electronic states", "method": {"name": "r²SCAN+rVV10, with Löwdin's projections of the states", "program": "our DFT code", "known_error": "In our tests on 61 crystals, our DFT code and VASP agreed within 0.05 eV on a centre and 1 point on a share nine times in ten, but another choice of orbitals often changes a share by 10 to 60% of itself, and typically moves a centre by 0.1 eV, or by 0.3 for an early metal's d and 0.7 for a metal's p."}, "notes": ["Our DFT code projects the states on free atoms' orbitals, made orthogonal by Löwdin's method, and our own script averages over energy, so counts and shares are approximate.", "A shell's centre is the mean energy of the middle 80% of its filled states, over all its element's atoms, and its marks are the means around their 10% and 90% points. Its count includes its share of the bonds, so a formally empty shell has one too.", "Energies are from the valence-band top, and states are counted down to −12 eV, or −17 for Lu 5d and At 6p. A shell may have gaps between its marks, so its centre is a mean and needn't be a level. Weight in a distant band can pull a mark far out, and the centre too.", "The shares of the highest filled and the lowest empty state are means over any states that are degenerate with them. Those within 0.3 eV can differ, since a flatter band nearby can outweigh that state.", "The rest of the states lies in shells that aren't named, such as most elements' outer s, or in no orbital, as between the atoms. At the lowest empty state it is so large that the named shells are a poor description. Most metals' empty p shells aren't projected on, so their neighbours' counts and shares take in part of that weight.", "The d shell of Lu is wide enough to take in part of the neighbours' states, so its weight in the filled states can be too high.", "r²SCAN puts Lu's filled 4f levels too high, so their centre is too shallow.", "These states are calculated without spin–orbit coupling, which would split At 6p and Lu 4f.", "The remaining notes are on the crystal's structure and ground state.", "Nearly all the compounds of At from which the hull is built are copies of like elements' compounds, so a missing competing phase is likelier than usual.", "Spin–orbit coupling, left out unless a result names it, is strong in At. In our r²SCAN tests it raised four astatides' formation energies by 0.2 eV per At atom, lowered KAtF₄'s by as much, and narrowed the astatides' gaps by up to 0.9 eV.", "The gap in r²SCAN+rVV10 is typically 20 to 30% too narrow, by our tests.", "With spin–orbit coupling a gap in r²SCAN+rVV10 is usually too narrow, so it needn't be nearer the real one than the gap without."], "structure": {"cell": {"a": 7.903, "b": 13.641, "c": 7.852, "beta": 110.19}, "sites": [["Na", "2a", 0, 0, 0], ["Na", "2a", 0, 0.3388, 0], ["Na", "2b", 0, 0.8403, 0.5], ["Lu", "2a", 0, 0.6707, 0], ["At", "4c", 0.2348, 0.6684, 0.7578], ["At", "4c", 0.2419, 0.5136, 0.2506], ["At", "4c", 0.2466, 0.827, 0.2501]], "relaxed_in": "r²SCAN+rVV10", "starting_structure": "a guess, made by putting other elements into another crystal's structure, with its cell estimated from like compounds, by learned potentials and a fit to DFT's volumes"}, "values": {"filled_shells": {"Lu 5d": {"electrons_per_atom": 1.8, "centre_eV": -2.36, "lower_mark_eV": -11.1, "upper_mark_eV": -1.0}, "Lu 4f": {"electrons_per_atom": 14.0, "centre_eV": -4.67, "lower_mark_eV": -4.7, "upper_mark_eV": -4.7}, "At 6p": {"electrons_per_atom": 5.5, "centre_eV": -1.28, "lower_mark_eV": -2.5, "upper_mark_eV": -0.3}}, "shares_within_0.3_eV_of_the_valence_band_top_percent": {"At 6p": 98, "Lu 5d": 1, "the rest": 1}, "shares_within_0.3_eV_of_the_conduction_band_bottom_percent": {"Lu 5d": 74, "At 6p": 7, "the rest": 19}, "shares_of_the_highest_filled_state_percent": {"At 6p": 99, "the rest": 1}, "shares_of_the_lowest_empty_state_percent": {"At 6p": 5, "Lu 5d": 1, "the rest": 94}}, "ground_state": {"method": "r²SCAN+rVV10", "program": "our DFT code", "energy_above_hull_meV_per_atom": 16, "magnetic_order": "none"}, "run_times": {"this_property": ["Our DFT code, r²SCAN+rVV10 single point with density of states (10 atoms, 4×4×4 k-mesh, 648-point k-mesh for the density of states): 2.9 min on 16 vCPUs (Intel Xeon)."]}}